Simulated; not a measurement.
{"formula": "NaMgIrH6", "space_group": "P-43m", "property": "orbital make-up of the electronic states", "method": {"name": "r²SCAN, with Löwdin's projections of the states", "program": "our DFT code", "known_error": "In our tests on 61 crystals, our DFT code and VASP agreed within 0.05 eV on a centre and 1 point on a share nine times in ten, but another choice of orbitals often changes a share by 10 to 60% of itself, and typically moves a centre by 0.1 eV, or by 0.3 for an early metal's d and 0.7 for a metal's p."}, "notes": ["Our DFT code projects the states on free atoms' orbitals, made orthogonal by Löwdin's method, and our own script averages over energy, so counts and shares are approximate.", "A shell's centre is the mean energy of the middle 80% of its filled states, over all its element's atoms, and its marks are the means around their 10% and 90% points. Its count includes its share of the bonds, so a formally empty shell has one too.", "Energies are from the valence-band top, and states are counted down to −12 eV. A shell may have gaps between its marks, so its centre is a mean and needn't be a level. Weight in a distant band can pull a mark far out, and the centre too.", "The shares of the highest filled and the lowest empty state are means over any states that are degenerate with them. Those within 0.3 eV can differ, since a flatter band nearby can outweigh that state.", "The rest of the states lies in shells that aren't named, such as most elements' outer s, or in no orbital, as between the atoms. Most metals' empty p shells aren't projected on, so their neighbours' counts and shares take in part of that weight.", "These states are calculated without spin–orbit coupling, which would split Ir 5d.", "The remaining notes are on the crystal's structure and ground state.", "The gap in r²SCAN is typically 20 to 30% too narrow, by our tests.", "With spin–orbit coupling a gap in r²SCAN is usually too narrow, so it needn't be nearer the real one than the gap without."], "values": {"filled_shells": {"Ir 5d": {"electrons_per_atom": 8.2, "centre_eV": -1.38, "lower_mark_eV": -4.3, "upper_mark_eV": -0.1}, "H 1s": {"electrons_per_atom": 1.3, "centre_eV": -2.45, "lower_mark_eV": -5.6, "upper_mark_eV": -0.2}}, "shares_within_0.3_eV_of_the_valence_band_top_percent": {"Ir 5d": 65, "H 1s": 32, "the rest": 3}, "shares_within_0.3_eV_of_the_conduction_band_bottom_percent": {"H 1s": 46, "Ir 5d": 37, "the rest": 17}, "shares_of_the_highest_filled_state_percent": {"H 1s": 53, "Ir 5d": 43, "the rest": 4}, "shares_of_the_lowest_empty_state_percent": {"H 1s": 47, "Ir 5d": 39, "the rest": 14}}, "structure": {"cell": {"a": 6.877}, "sites": [["Na", "1a", 0, 0, 0], ["Na", "3d", 0.5, 0, 0], ["Mg", "1b", 0.5, 0.5, 0.5], ["Mg", "3c", 0, 0.5, 0.5], ["Ir", "4e", 0.2673, 0.2673, 0.2673], ["H", "12i", 0.2594, 0.2594, 0.5063], ["H", "12i", 0.2637, 0.2637, 0.0252]], "relaxed_in": "r²SCAN", "starting_structure": "a guess, made by putting other elements into another crystal's structure, and relaxing or resizing it with learned potentials"}, "ground_state": {"method": "r²SCAN", "program": "our DFT code", "energy_above_hull_meV_per_atom": 0, "magnetic_order": "none"}, "run_times": {"this_property": ["Our DFT code, r²SCAN single point with density of states (36 atoms, 4×4×4 k-mesh, 8×8×8 k-mesh for the density of states): 29 s on 16 vCPUs (Intel Xeon)."]}}